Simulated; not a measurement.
{"formula": "RbSeF5", "space_group": "Pnma", "property": "phonon spectrum", "method": {"name": "harmonic phonons by finite displacements in r²SCAN", "program": "The DFT code for the forces and phonopy 4.13 for the interpolation, with our own scripts for the force constants and sums", "known_error": "In our tests of r²SCAN on insulators without moments, the highest optical frequency at Γ, without any longitudinal shift, was typically 1.3% from the measured one (91 crystals) and the entropy at 298 K 1.2% (62), with nine in ten within about 6 and 4%, but one soft polar mode was 30% too low."}, "notes": ["The force constants are from frozen waves at 8 distinct wavevectors, on a superlattice that is at least 12 Å across.", "The LO–TO splitting is from Born charges and ε∞ found by perturbation theory with r²SCAN.", "The optical frequencies at Γ are without the shift of the longitudinal modes.", "The sums over the modes are given whether or not the crystal survives to each temperature, and leave out anharmonicity and thermal expansion.", "An instability between the calculated wavevectors could be missed, as could a weak one to a uniform strain.", "The Debye temperature is that of a Debye spectrum with the same mean frequency, and can lie far from the usual one, which rests on the sound waves.", "The dispersion's lines are in the reciprocal axes of the conventional cell, and run from Γ up to the wave that doubles the primitive cell. A point with * is interpolated, which is least sure for the lowest branches, and can make a real mode imaginary. At ζ = 0 the longitudinal modes have their shift for that direction.", "Wavevectors q are in the reciprocal axes of the conventional cell.", "The remaining notes are on the crystal's structure and ground state.", "The gap of a halide in r²SCAN is typically 25 to 35% too narrow, by our tests."], "values": {"has_imaginary_modes": false, "highest_frequency_cm-1": 662, "optical_frequencies_at_gamma_cm-1": [33, 40, 48, 51, 51, 52, 54, 57, 57, 58, 60, 66, 68, 68, 68, 70, 80, 80, 81, 86, 87, 91, 92, 94, 94, 97, 101, 102, 108, 119, 119, 122, 129, 194, 196, 197, 200, 201, 201, 202, 204, 230, 232, 235, 239, 270, 273, 275, 279, 317, 324, 330, 337, 382, 382, 383, 383, 383, 384, 386, 386, 411, 427, 440, 440, 444, 445, 449, 456, 463, 473, 477, 483, 498, 499, 515, 521, 639, 643, 656, 659], "highest_longitudinal_frequency_at_gamma_cm-1": 662, "frequencies_at_zone_boundary_cm-1": {"q = (1/2, 0, 0)": [22, 22, 31, 31, 36, 36, 47, 47, 51, 51, 57, 57, 59, 59, 66, 66, 66, 66, 76, 76, 87, 87, 90, 90, 92, 92, 96, 96, 99, 99, 104, 104, 120, 120, 126, 126, 194, 194, 200, 200, 200, 200, 203, 203, 231, 231, 237, 237, 271, 271, 278, 278, 327, 327, 340, 340, 382, 382, 383, 383, 384, 384, 385, 385, 418, 418, 439, 439, 445, 445, 453, 453, 475, 475, 481, 481, 503, 503, 510, 510, 649, 649, 661, 661], "q = (0, 0, 1/2)": [29, 29, 31, 31, 44, 44, 51, 51, 56, 56, 56, 56, 63, 63, 66, 66, 69, 69, 79, 79, 85, 85, 90, 90, 90, 90, 95, 95, 100, 100, 106, 106, 121, 121, 124, 124, 197, 197, 199, 199, 199, 199, 205, 205, 231, 231, 237, 237, 272, 272, 274, 274, 320, 320, 331, 331, 382, 382, 383, 383, 385, 385, 386, 386, 422, 422, 439, 439, 449, 449, 458, 458, 467, 467, 491, 491, 507, 507, 555, 555, 641, 641, 658, 658], "q = (0, 1/2, 0)": [33, 33, 33, 33, 37, 37, 48, 48, 58, 58, 60, 60, 64, 64, 64, 64, 72, 72, 73, 73, 77, 77, 83, 83, 91, 91, 93, 93, 108, 108, 109, 109, 122, 122, 122, 122, 196, 196, 197, 197, 201, 201, 202, 202, 232, 232, 233, 233, 272, 272, 273, 273, 321, 321, 322, 322, 382, 382, 383, 383, 386, 386, 387, 387, 441, 441, 442, 442, 453, 453, 459, 459, 473, 473, 498, 498, 499, 499, 537, 537, 641, 641, 655, 655], "q = (1/2, 0, 1/2)": [33, 33, 35, 35, 40, 40, 42, 42, 54, 54, 63, 63, 66, 66, 67, 67, 70, 70, 77, 77, 80, 80, 88, 88, 90, 90, 100, 100, 102, 102, 103, 103, 121, 121, 123, 123, 197, 197, 198, 198, 199, 199, 205, 205, 231, 231, 237, 237, 272, 272, 274, 274, 320, 320, 331, 331, 383, 383, 383, 383, 384, 384, 386, 386, 422, 422, 437, 437, 452, 452, 462, 462, 466, 466, 497, 497, 505, 505, 530, 530, 653, 653, 653, 653], "q = (1/2, 1/2, 0)": [35, 35, 35, 35, 41, 41, 41, 41, 60, 60, 60, 60, 63, 63, 63, 63, 73, 73, 73, 73, 81, 81, 81, 81, 92, 92, 92, 92, 108, 108, 108, 108, 122, 122, 122, 122, 197, 197, 197, 197, 202, 202, 202, 202, 232, 232, 232, 232, 273, 273, 273, 273, 322, 322, 322, 322, 383, 383, 383, 383, 386, 386, 386, 386, 441, 441, 441, 441, 457, 457, 457, 457, 493, 493, 493, 493, 507, 507, 507, 507, 649, 649, 649, 649], "q = (0, 1/2, 1/2)": [41, 41, 43, 43, 46, 46, 53, 53, 55, 55, 60, 60, 60, 60, 63, 63, 72, 72, 76, 76, 80, 80, 89, 89, 90, 90, 92, 92, 107, 107, 109, 109, 120, 120, 122, 122, 196, 196, 197, 197, 203, 203, 204, 204, 232, 232, 234, 234, 270, 270, 270, 270, 321, 321, 324, 324, 382, 382, 383, 383, 385, 385, 386, 386, 430, 430, 444, 444, 445, 445, 461, 461, 476, 476, 494, 494, 513, 513, 534, 534, 641, 641, 654, 654], "q = (1/2, 1/2, 1/2)": [43, 43, 43, 43, 48, 48, 48, 48, 58, 58, 58, 58, 62, 62, 62, 62, 73, 73, 73, 73, 85, 85, 85, 85, 90, 90, 90, 90, 108, 108, 108, 108, 121, 121, 121, 121, 197, 197, 197, 197, 203, 203, 203, 203, 233, 233, 233, 233, 270, 270, 270, 270, 322, 322, 322, 322, 382, 382, 382, 382, 386, 386, 386, 386, 436, 436, 436, 436, 449, 449, 449, 449, 498, 498, 498, 498, 514, 514, 514, 514, 649, 649, 649, 649]}, "dispersion_cm-1": {"(ζ, 0, 0)": {"ζ = 0": [0, 0, 0, 36, 40, 48, 51, 51, 52, 54, 57, 57, 58, 60, 66, 68, 68, 68, 70, 80, 81, 81, 87, 91, 92, 93, 94, 97, 101, 102, 102, 111, 119, 119, 122, 129, 194, 196, 197, 200, 201, 201, 202, 204, 230, 232, 235, 239, 270, 273, 275, 279, 324, 330, 337, 341, 382, 382, 383, 383, 383, 384, 386, 386, 411, 427, 440, 440, 444, 445, 449, 456, 463, 477, 482, 483, 498, 499, 515, 521, 643, 656, 659, 662], "ζ = 1/4*": [11, 16, 18, 31, 43, 44, 46, 50, 51, 54, 54, 58, 59, 61, 63, 66, 67, 69, 71, 80, 83, 86, 88, 91, 92, 93, 94, 98, 101, 101, 102, 108, 120, 121, 122, 128, 194, 195, 198, 200, 200, 201, 202, 203, 230, 231, 236, 238, 270, 272, 276, 279, 325, 329, 338, 341, 382, 382, 383, 383, 384, 384, 385, 385, 413, 424, 439, 439, 445, 445, 450, 455, 467, 479, 481, 482, 500, 500, 513, 517, 645, 654, 660, 662], "ζ = 1/2": [22, 22, 31, 31, 36, 36, 47, 47, 51, 51, 57, 57, 59, 59, 66, 66, 66, 66, 76, 76, 87, 87, 90, 90, 92, 92, 96, 96, 99, 99, 104, 104, 120, 120, 126, 126, 194, 194, 200, 200, 200, 200, 203, 203, 231, 231, 237, 237, 271, 271, 278, 278, 327, 327, 340, 340, 382, 382, 383, 383, 384, 384, 385, 385, 418, 418, 439, 439, 445, 445, 453, 453, 475, 475, 481, 481, 503, 503, 510, 510, 649, 649, 661, 661]}, "(0, ζ, 0)": {"ζ = 0": [0, 0, 0, 33, 40, 48, 51, 51, 52, 54, 57, 57, 58, 60, 66, 68, 68, 68, 70, 80, 80, 86, 87, 91, 92, 93, 94, 94, 101, 102, 105, 108, 119, 119, 122, 129, 194, 196, 197, 200, 201, 201, 202, 204, 230, 232, 235, 239, 270, 273, 275, 279, 317, 324, 330, 337, 382, 382, 383, 383, 384, 384, 386, 386, 427, 440, 440, 443, 445, 449, 456, 463, 473, 477, 483, 498, 499, 515, 521, 560, 639, 643, 656, 659], "ζ = 1/4*": [21, 26, 31, 31, 38, 40, 44, 50, 54, 55, 59, 60, 60, 63, 63, 65, 66, 73, 74, 80, 83, 84, 85, 85, 90, 92, 93, 96, 104, 105, 106, 108, 121, 121, 122, 124, 196, 197, 199, 199, 199, 200, 202, 203, 230, 232, 234, 236, 270, 273, 274, 277, 318, 323, 325, 329, 382, 383, 383, 383, 385, 385, 386, 387, 435, 440, 444, 447, 449, 451, 453, 463, 471, 474, 498, 498, 498, 506, 520, 554, 640, 642, 655, 658], "ζ = 1/2": [33, 33, 33, 33, 37, 37, 48, 48, 58, 58, 60, 60, 64, 64, 64, 64, 72, 72, 73, 73, 77, 77, 83, 83, 91, 91, 93, 93, 108, 108, 109, 109, 122, 122, 122, 122, 196, 196, 197, 197, 201, 201, 202, 202, 232, 232, 233, 233, 272, 272, 273, 273, 321, 321, 322, 322, 382, 382, 383, 383, 386, 386, 387, 387, 441, 441, 442, 442, 453, 453, 459, 459, 473, 473, 498, 498, 499, 499, 537, 537, 641, 641, 655, 655]}, "(0, 0, ζ)": {"ζ = 0": [0, 0, 0, 33, 40, 48, 51, 51, 52, 56, 57, 57, 58, 60, 66, 68, 68, 68, 70, 80, 80, 81, 86, 87, 92, 93, 94, 97, 99, 102, 108, 116, 119, 119, 122, 129, 194, 196, 197, 200, 201, 201, 202, 204, 230, 232, 235, 239, 270, 273, 275, 279, 317, 324, 336, 337, 382, 383, 383, 383, 383, 384, 386, 386, 411, 427, 440, 440, 444, 445, 449, 463, 473, 477, 483, 498, 499, 515, 521, 573, 639, 643, 656, 659], "ζ = 1/4*": [15, 16, 33, 40, 41, 44, 50, 51, 51, 51, 55, 60, 61, 62, 63, 65, 67, 75, 75, 78, 81, 82, 88, 89, 91, 92, 95, 97, 98, 101, 107, 112, 120, 121, 121, 127, 194, 198, 198, 199, 200, 200, 203, 205, 230, 232, 236, 238, 270, 273, 274, 277, 318, 323, 333, 334, 383, 383, 383, 383, 384, 384, 385, 386, 414, 426, 438, 441, 444, 450, 452, 462, 464, 478, 486, 495, 503, 511, 535, 569, 640, 642, 657, 659], "ζ = 1/2": [29, 29, 31, 31, 44, 44, 51, 51, 56, 56, 56, 56, 63, 63, 66, 66, 69, 69, 79, 79, 85, 85, 90, 90, 90, 90, 95, 95, 100, 100, 106, 106, 121, 121, 124, 124, 197, 197, 199, 199, 199, 199, 205, 205, 231, 231, 237, 237, 272, 272, 274, 274, 320, 320, 331, 331, 382, 382, 383, 383, 385, 385, 386, 386, 422, 422, 439, 439, 449, 449, 458, 458, 467, 467, 491, 491, 507, 507, 555, 555, 641, 641, 658, 658]}}, "density_of_states": {"bin_width_cm-1": 40, "percent_of_modes": [5, 19, 14, 5, 5, 9, 5, 0, 4, 10, 3, 8, 6, 2, 0, 0, 5]}, "mean_frequency_cm-1": 248, "mean_frequency_by_element_cm-1": {"Rb": 73, "Se": 258, "F": 282}, "debye_temperature_of_the_mean_frequency_K": 476, "widest_gap_cm-1": 66, "branch_groups": [{"branches": 36, "range_cm-1": [0, 129], "kinetic_energy_percent": {"F": 51, "Rb": 33, "Se": 16}}, {"branches": 8, "range_cm-1": [194, 205], "kinetic_energy_percent": {"F": 95}}, {"branches": 4, "range_cm-1": [230, 239], "kinetic_energy_percent": {"F": 99}}, {"branches": 4, "range_cm-1": [269, 279], "kinetic_energy_percent": {"F": 100}}, {"branches": 4, "range_cm-1": [317, 341], "kinetic_energy_percent": {"F": 70, "Se": 30}}, {"branches": 8, "range_cm-1": [382, 387], "kinetic_energy_percent": {"F": 94}}, {"branches": 16, "range_cm-1": [411, 573], "kinetic_energy_percent": {"F": 80, "Se": 20}}, {"branches": 4, "range_cm-1": [639, 662], "kinetic_energy_percent": {"F": 80, "Se": 20}}], "zero_point_energy_meV_per_atom": 46.2, "vibrational_free_energy_meV_per_atom": {"50 K": 45, "100 K": 41, "200 K": 22, "298 K": -6, "600 K": -130, "1000 K": -353}, "vibrational_entropy_J_per_K_mol_atoms": {"50 K": 5.4, "100 K": 12.3, "200 K": 23.1, "298 K": 31.1, "600 K": 47.0, "1000 K": 59.4}, "isochoric_heat_capacity_J_per_K_mol_atoms": {"50 K": 7.7, "100 K": 12.5, "200 K": 18.5, "298 K": 21.3, "600 K": 23.9, "1000 K": 24.5}, "isochoric_specific_heat_at_298_K_J_per_g_K": 0.575, "mean_on_site_force_constant_N_per_m": {"Rb": 32, "Se": 508, "F": 123}, "rms_displacement_along_one_axis_at_298_K_Å": {"Rb": 0.174, "Se": 0.146, "F": 0.192}, "rms_displacement_along_one_axis_at_0_K_Å": {"Rb": 0.057, "Se": 0.047, "F": 0.077}, "rms_displacement_by_axis_at_298_K_Å": {"Rb": {"a": 0.185, "b": 0.171, "c": 0.165}, "Se": {"a": 0.149, "b": 0.148, "c": 0.141}, "F": {"a": 0.2, "b": 0.19, "c": 0.184}}}, "structure": {"cell": {"a": 10.01, "b": 6.083, "c": 7.75}, "sites": [["Rb", "4c", 0.1636, 0.25, 0.1379], ["Se", "4c", 0.0845, 0.25, 0.6394], ["F", "4c", 0.2524, 0.25, 0.6985], ["F", "8d", 0.071, 0.0336, 0.809], ["F", "8d", 0.1407, 0.0366, 0.4815]], "relaxed_in": "r²SCAN", "starting_structure": "a guess, made by putting other elements into another crystal's structure, and relaxing or resizing it with learned potentials"}, "ground_state": {"method": "r²SCAN", "program": "dft", "energy_above_hull_meV_per_atom": 0, "magnetic_order": "none"}, "notes_on_the_results": {"notes": ["The zone's boundary is listed only where a wave doubles the cell. The softest mode there has 37% of its kinetic energy on Rb, 33% on F and 29% on Se, and moves the atoms mostly along c."]}, "run_times": {"this_property": ["r²SCAN single point (28 atoms, 32 k-points): 26 s on 4 vCPUs (Intel Xeon).", "r²SCAN single point, 108 runs: from 6 s (28 atoms, 32 k-points) to 67 s (56 atoms, 16 k-points) on 16 vCPUs, summing to 47 min.", "r²SCAN DFPT permittivity and Born charges with their ground state (28 atoms, 24 k-points, further k-points of its own for the field's response): 42 s on 16 vCPUs (Intel Xeon).", "phonopy, phonon spectrum and thermal properties from given force constants (28 atoms): 5 s on 4 vCPUs (AMD EPYC).", "phonopy, phonon density of states from given force constants (28 atoms): 2 s on 4 vCPUs (AMD EPYC).", "phonopy, phonon dispersion from given force constants (28 atoms): 1 s on 4 vCPUs (AMD EPYC).", "Together these used 13 vCPU-hours."]}}